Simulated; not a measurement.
{"material": "C2/c BiVO₄(110) on P-3m1 Ho₂O₂Se(0001)", "family": "junctions of semiconductors and insulators", "design": {"substrate": "Ho2O2Se", "film": "BiVO4", "fit": 1}, "method": "One abrupt interface between two stoichiometric slabs in vacuum, at 0 K, with the film strained to the substrate. Indices are on the axes of each space group's standard setting. Each crystal was relaxed beforehand in r²SCAN+rVV10 in VASP. The learned potential PET-MAD ranked its faces and endings, and with D3 chose the arrangement, and but for magnetic metals and some other magnets set the film's thinning and inner displacements and each slab's far face, which DFT holds as they are. r²SCAN+rVV10 in our DFT code (PAW, 480 eV, dipole correction) relaxed up to 6 Å on each side of the interface, and the same atoms of each slab alone, for up to three pairs of endings. The values are those of the pair with the highest work of separation less the cost of its two cuts, which is the potential's less what the bare slabs gain in DFT. Band edges are those of the unstrained bulk crystals in HSE06, plus any spin–orbit shift from r²SCAN in VASP, lined up by the atoms' potentials in each slab's middle, and followed to the interface along any field there.", "check_against_measurements": {"summary": "The valence offsets were compared with published measurements on 103 pairs, whatever face was measured, and the conduction offsets on 40, many of them derived from measured gaps. They were 0.91 and 0.93 eV off (root mean square). Half of the valence offsets were within 0.38 eV, but 19 missed by over 1 eV, and the worst by 3.9 eV. Sorted afterwards, those with a face that is said to be made neutral by a partly filled plane, or with a warning of a field, did no better than predicting no change, and those with a gap of over 6 eV were about 1.2 eV off. The work and the dipole are unchecked. About a fifth of the library was added after this comparison: most of its magnets, ordered alloys and semimetals, every crystal of over 24 atoms, and those with Pr, Nd or a noble gas.", "properties": {"valence offset": {"bar": "missed, with a mean error in a change of 0.92 eV, against a bar of 0.35 and 1.76 for predicting no change", "least_change_taken_as_resolved": "0.95 eV"}, "conduction offset": {"bar": "missed, with a mean error in a change of 0.70 eV, against a bar of 0.35 and 1.42 for predicting no change", "least_change_taken_as_resolved": "0.95 eV"}}}, "warnings": ["The 4f electrons of Ho are held in the core, as for a trivalent atom, by pslibrary's PAW files with an added f projector that was set by agreement with VASP.", "Nothing tests how far the two crystals would react in time, or whether this interface could be grown. Other faces, endings or oxygen contents can give very different values."], "caution": "Some of these results are doubtful; see the notes after them.", "substrate": {"formula": "Ho2O2Se", "space_group": "P-3m1", "lattice_lengths_A": [3.79, 3.79, 6.744], "face": "(0001)", "cells_in_the_ending": 1, "outer_planes_before_relaxing": "O, Ho at 0.6 Å, Se at 2.5 Å", "on_the_relaxed_bare_face": "each element's outermost atom lies at a depth of 0.0 Å for O, 0.6 Å for Ho and 2.5 Å for Se", "hse06_gap_eV": 2.96, "r2scan_rvv10_gap_without_spin_orbit_coupling_eV": 2.48, "spin_orbit_coupling_included": true, "bare_ionisation_energy_eV": 4.87, "bare_electron_affinity_eV": 1.91}, "film": {"formula": "BiVO4", "space_group": "C2/c", "lattice_lengths_A": [7.231, 11.564, 5.11], "face": "(110)", "cells_in_the_ending": 1, "outer_planes_before_relaxing": "BiO, O at 0.4 Å, O at 0.8 Å, VO at 1.3 Å", "on_the_relaxed_bare_face": "each element's outermost atom lies at a depth of 0.0 Å for O, 0.2 Å for Bi and 1.1 Å for V", "note": "The lattice lengths are the unstrained crystal's, and the bare levels the strained film's.", "hse06_gap_eV": 3.14, "r2scan_rvv10_gap_without_spin_orbit_coupling_eV": 2.34, "spin_orbit_coupling_included": true, "bare_ionisation_energy_eV": 6.53, "bare_electron_affinity_eV": 3.39}, "fit": "2 cells of BiVO₄(110) on 5 of Ho₂O₂Se(0001), with [1-10] along [1-100], in 62.2 Å² and 171 atoms; the film is strained by +1.0% and −4.7% in the plane and +2.5% along its normal", "values": {"valence_offset_eV": -2.09, "conduction_offset_eV": -1.91, "work_of_separation_J_per_m2": 0.84, "shortest_distance_across_A": 2.2, "interface_dipole_eV": -0.43, "alignment": "staggered (type II), with the lower conduction edge in BiVO₄ and the higher valence edge in Ho₂O₂Se"}, "standard_errors": {}, "definitions": {"valence_offset_eV": "The film's valence edge less the substrate's.", "conduction_offset_eV": "The film's conduction edge less the substrate's.", "work_of_separation_J_per_m2": "The energy to part the interface into two relaxed slabs, with the film still strained.", "shortest_distance_across_A": "The shortest distance between an atom of the substrate and one of the film.", "interface_dipole_eV": "How far joining raises the film's levels against the substrate's, from where a common vacuum level puts them."}, "search": ["the learned potential PET-MAD, with D3's dispersion, relaxed 32 placings, and has a work of separation of 0.93 J/m² for this one", "Ho₂O₂Se ends, before relaxing and in one cell of its face, in O, Ho at 0.6 Å, Se at 2.5 Å", "BiVO₄ ends, before relaxing and in one cell of its face, in BiO, O at 0.4 Å, O at 0.8 Å, VO at 1.3 Å", "the potential has no spin, and was given Y in place of Ho"], "other_endings": [], "bonding": "shortest distance across 2.20 Å (Bi–O, the film's atom first); contacts within 1.17 times their covalent radii and 0.7 Å of both atoms' shortest: Bi–O 3.2 per nm² at 2.20–2.23 Å, O–Ho 6.4 per nm² at 2.32–2.61 Å", "structure": {"cell_A": [[0.0, 6.564, 0.0], [-9.474, -3.282, 0.0], [0.0, 0.0, 51.84]], "symbols": "O Ho Se Ho O O Ho Se Ho O O Ho Se Ho O O Ho Se Ho O O Ho Se Ho O O Ho Se Ho O O Ho Se Ho O O Ho Se Ho O O Ho Se Ho O O Ho Se Ho O O Ho Se Ho O O Ho Se Ho O O Ho Se Ho O O Ho Se Ho O O Ho Se Ho O Bi O O O V O O V O O O Bi Bi O O O V O O V O O O Bi Bi O O O V O O V O O O Bi Bi O O O V O O V O O O Bi Bi O O O V O O V O O O Bi Bi O O O V O O V O O O Bi Bi O O O V O O V O O O Bi Bi O O O V O O V O O O Bi", "substrate_atoms": 75, "positions_from_the_learned_potential_A": [[-7.58, 2.19, 6.58], [-5.69, 1.09, 7.15], [-7.58, 0.0, 9.15], [-7.58, 2.19, 11.15], [-5.68, 1.09, 11.74], [-7.58, 2.19, 13.43], [-5.68, 1.09, 13.99], [-7.58, 0.0, 15.95], [-7.58, 2.19, 17.92], [-5.68, 1.09, 18.48], [-7.58, 2.19, 20.17], [-5.7, 1.1, 20.76], [-7.59, 0.05, 22.79], [-7.58, 2.31, 24.8], [-5.66, 1.04, 25.52], [-3.79, 2.19, 6.58], [-1.9, 1.09, 7.15], [-3.79, 0.0, 9.15], [-3.79, 2.19, 11.15], [-1.89, 1.09, 11.74], [-3.79, 2.19, 13.43], [-1.89, 1.09, 13.99], [-3.79, 0.0, 15.95], [-3.79, 2.19, 17.92], [-1.89, 1.09, 18.48], [-3.79, 2.19, 20.17], [-1.89, 1.09, 20.76], [-3.87, 0.05, 22.73], [-3.67, 2.18, 24.93], [-1.8, 0.96, 25.13], [-5.68, -1.09, 6.58], [-3.79, 4.37, 7.15], [-5.69, 3.28, 9.15], [-5.69, -1.1, 11.15], [-3.79, 4.38, 11.74], [-5.68, -1.09, 13.43], [-3.79, 4.38, 13.99], [-5.68, 3.28, 15.95], [-5.68, -1.09, 17.92], [-3.79, 4.38, 18.48], [-5.68, -1.09, 20.17], [-3.79, 4.37, 20.77], [-5.65, 3.24, 22.78], [-5.69, -1.22, 24.77], [-3.73, 4.36, 25.17], [-0.0, 2.19, 6.58], [-7.58, -2.19, 7.15], [-0.0, 0.0, 9.15], [-0.0, 2.19, 11.15], [-7.58, -2.19, 11.74], [-0.0, 2.19, 13.43], [-7.58, -2.19, 13.99], [0.0, 0.0, 15.95], [-0.0, 2.19, 17.92], [-7.58, -2.19, 18.48], [-0.0, 2.19, 20.17], [-7.58, -2.18, 20.78], [-9.45, 3.29, 22.68], [-0.05, 2.22, 24.92], [-7.67, -2.11, 25.08], [-1.89, 5.47, 6.58], [-0.0, 4.37, 7.15], [-1.9, 3.28, 9.15], [-1.9, 5.47, 11.15], [-0.0, 4.38, 11.74], [-1.89, 5.47, 13.43], [-0.0, 4.38, 13.99], [-1.89, 3.28, 15.95], [-1.89, 5.47, 17.92], [-0.0, 4.38, 18.48], [-1.89, 5.47, 20.17], [-9.47, 1.1, 20.77], [-1.86, 3.22, 22.74], [-1.98, 5.48, 24.49], [-0.05, 4.6, 25.4], [-6.97, 3.08, 45.04], [-9.18, 1.84, 45.26], [-6.75, -1.29, 44.85], [-0.09, 1.9, 44.39], [-5.61, -0.21, 44.17], [-6.51, 1.27, 43.82], [-8.05, 3.32, 43.18], [-8.93, -1.75, 42.87], [-4.94, -0.7, 42.62], [-7.71, -0.8, 42.08], [-5.49, 3.0, 41.8], [-7.6, 1.48, 41.73], [-6.17, -1.72, 40.43], [-8.11, 3.39, 40.31], [-5.91, 0.65, 40.08], [-8.65, 0.58, 39.66], [-0.01, 6.54, 39.28], [-5.5, 3.13, 38.99], [-7.41, -1.45, 38.38], [-8.16, 0.07, 38.09], [-8.99, 2.75, 37.71], [-6.98, 1.03, 37.29], [-0.04, 3.25, 37.02], [-6.76, 3.41, 36.9], [-5.37, 0.16, 35.67], [-7.35, -1.32, 35.55], [-5.14, 2.53, 35.28], [-7.87, 2.46, 34.86], [-8.7, -1.43, 34.48], [-9.46, 0.09, 34.19], [-6.64, 0.43, 33.58], [-7.38, 1.95, 33.29], [-8.21, -1.94, 32.91], [-6.22, 2.85, 32.37], [-8.8, 1.86, 32.32], [-5.85, -1.24, 32.15], [-9.35, -2.89, 30.82], [-6.32, 0.35, 30.49], [-9.11, -0.49, 30.61], [-7.35, -2.07, 29.48], [-7.88, 0.3, 29.73], [-8.41, 1.91, 29.71], [-5.58, 2.51, 28.75], [-6.69, 3.7, 28.13], [-7.91, 0.13, 28.01], [-5.84, -1.8, 27.11], [-7.77, 2.78, 27.11], [-5.29, 0.57, 27.72], [-2.23, 1.44, 45.04], [-4.44, 0.2, 45.26], [-2.01, 3.63, 44.85], [-4.83, 3.54, 44.39], [-0.87, 4.71, 44.17], [-1.78, -0.37, 43.82], [-3.31, 1.68, 43.18], [-4.19, 3.17, 42.87], [-0.2, 4.22, 42.62], [-2.97, 4.12, 42.08], [-0.75, 1.36, 41.8], [-2.86, -0.16, 41.73], [-1.44, 3.2, 40.43], [-3.37, 1.75, 40.31], [-1.18, 5.57, 40.08], [-3.91, -1.06, 39.66], [-4.74, 1.62, 39.28], [-0.76, 1.49, 38.99], [-2.68, 3.47, 38.38], [-3.42, 4.99, 38.09], [-4.25, 1.1, 37.71], [-2.24, -0.61, 37.29], [-4.78, 4.89, 37.02], [-2.02, 1.77, 36.9], [-0.63, 5.08, 35.67], [-2.61, 3.6, 35.55], [-0.4, 0.89, 35.28], [-3.13, 0.82, 34.86], [-3.97, 3.5, 34.48], [-4.72, -1.55, 34.19], [-1.9, 5.35, 33.58], [-2.64, 0.31, 33.29], [-3.47, 2.99, 32.91], [-1.49, 1.22, 32.41], [-4.04, 0.19, 32.28], [-1.14, 3.68, 32.18], [-4.49, 2.13, 30.88], [-1.62, 5.35, 30.64], [-4.34, 4.44, 30.51], [-2.34, 2.66, 29.63], [-3.08, 5.32, 29.66], [-3.7, 0.35, 29.5], [-0.97, 0.54, 28.61], [-2.0, 1.84, 28.2], [-2.78, 4.89, 28.1], [-1.0, 2.76, 27.13], [-3.43, 1.58, 27.14], [-0.22, 4.87, 27.61]], "relaxed_positions_A": [[-7.58, 2.19, 6.58], [-5.69, 1.09, 7.15], [-7.58, 0.0, 9.15], [-7.58, 2.19, 11.15], [-5.68, 1.09, 11.74], [-7.58, 2.19, 13.43], [-5.68, 1.09, 13.99], [-7.58, 0.0, 15.95], [-7.58, 2.19, 17.92], [-5.68, 1.09, 18.48], [-7.58, 2.19, 20.17], [-5.7, 1.1, 20.73], [-7.58, 0.04, 22.74], [-7.57, 2.31, 24.69], [-5.65, 1.03, 25.45], [-3.79, 2.19, 6.58], [-1.9, 1.09, 7.15], [-3.79, 0.0, 9.15], [-3.79, 2.19, 11.15], [-1.89, 1.09, 11.74], [-3.79, 2.19, 13.43], [-1.89, 1.09, 13.99], [-3.79, 0.0, 15.95], [-3.79, 2.19, 17.92], [-1.89, 1.09, 18.48], [-3.79, 2.19, 20.17], [-1.89, 1.09, 20.72], [-3.86, 0.04, 22.69], [-3.65, 2.18, 24.84], [-1.79, 0.96, 25.08], [-5.68, -1.09, 6.58], [-3.79, 4.37, 7.15], [-5.69, 3.28, 9.15], [-5.69, -1.1, 11.15], [-3.79, 4.38, 11.74], [-5.68, -1.09, 13.43], [-3.79, 4.38, 13.99], [-5.68, 3.28, 15.95], [-5.68, -1.09, 17.92], [-3.79, 4.38, 18.48], [-5.68, -1.09, 20.17], [-3.79, 4.37, 20.73], [-5.64, 3.24, 22.74], [-5.69, -1.23, 24.68], [-3.72, 4.36, 25.12], [0.0, 2.19, 6.58], [-7.58, -2.19, 7.15], [-0.0, 0.0, 9.15], [-0.0, 2.19, 11.15], [-7.58, -2.19, 11.74], [0.0, 2.19, 13.43], [-7.58, -2.19, 13.99], [0.0, 0.0, 15.95], [0.0, 2.19, 17.92], [-7.58, -2.19, 18.48], [0.0, 2.19, 20.17], [-7.58, -2.18, 20.74], [-9.45, 3.29, 22.64], [-0.04, 2.19, 24.75], [-7.67, -2.12, 25.01], [-1.89, 5.47, 6.58], [-0.0, 4.37, 7.15], [-1.9, 3.28, 9.15], [-1.9, 5.47, 11.15], [0.0, 4.38, 11.74], [-1.89, 5.47, 13.43], [0.0, 4.38, 13.99], [-1.89, 3.28, 15.95], [-1.89, 5.47, 17.92], [0.0, 4.38, 18.48], [-1.89, 5.47, 20.17], [-9.46, 1.1, 20.74], [-1.87, 3.23, 22.69], [-1.98, 5.48, 24.42], [-0.03, 4.56, 25.31], [-6.98, 3.09, 44.98], [-9.2, 1.86, 45.21], [-6.76, -1.28, 44.79], [-0.11, 1.91, 44.33], [-5.62, -0.2, 44.11], [-6.53, 1.28, 43.77], [-8.06, 3.33, 43.13], [-8.94, -1.74, 42.81], [-4.95, -0.69, 42.56], [-7.72, -0.79, 42.02], [-5.51, 3.02, 41.75], [-7.61, 1.49, 41.68], [-6.19, -1.71, 40.38], [-8.13, 3.4, 40.26], [-5.93, 0.66, 40.02], [-8.66, 0.59, 39.6], [-0.02, 6.55, 39.22], [-5.51, 3.14, 38.94], [-7.43, -1.44, 38.32], [-8.17, 0.08, 38.03], [-9.0, 2.76, 37.65], [-6.99, 1.04, 37.23], [-0.05, 3.26, 36.97], [-6.77, 3.42, 36.85], [-5.39, 0.17, 35.62], [-7.36, -1.31, 35.5], [-5.15, 2.55, 35.23], [-7.88, 2.47, 34.81], [-8.72, -1.41, 34.43], [-9.47, 0.1, 34.14], [-6.65, 0.44, 33.52], [-7.39, 1.96, 33.23], [-8.22, -1.92, 32.85], [-6.24, 2.86, 32.32], [-8.81, 1.85, 32.26], [-5.87, -1.23, 32.07], [-9.37, -2.88, 30.7], [-6.35, 0.33, 30.42], [-9.15, -0.48, 30.53], [-7.39, -2.06, 29.36], [-7.9, 0.3, 29.65], [-8.4, 1.92, 29.63], [-5.56, 2.51, 28.68], [-6.69, 3.7, 28.04], [-7.95, 0.13, 27.91], [-5.86, -1.81, 27.02], [-7.73, 2.74, 27.01], [-5.29, 0.57, 27.61], [-2.24, 1.45, 44.98], [-4.46, 0.22, 45.21], [-2.02, 3.64, 44.79], [-4.84, 3.55, 44.33], [-0.89, 4.72, 44.11], [-1.79, -0.36, 43.77], [-3.32, 1.69, 43.13], [-4.2, 3.19, 42.81], [-0.22, 4.23, 42.56], [-2.99, 4.14, 42.02], [-0.77, 1.38, 41.75], [-2.88, -0.15, 41.68], [-1.45, 3.22, 40.38], [-3.39, 1.76, 40.26], [-1.19, 5.59, 40.02], [-3.92, -1.05, 39.6], [-4.76, 1.63, 39.22], [-0.77, 1.5, 38.94], [-2.69, 3.49, 38.32], [-3.43, 5.0, 38.03], [-4.26, 1.12, 37.65], [-2.26, -0.6, 37.23], [-4.79, 4.9, 36.97], [-2.03, 1.78, 36.85], [-0.65, 5.09, 35.62], [-2.63, 3.62, 35.5], [-0.41, 0.9, 35.23], [-3.15, 0.83, 34.81], [-3.98, 3.51, 34.43], [-4.73, -1.54, 34.14], [-1.91, 5.37, 33.52], [-2.66, 0.32, 33.23], [-3.49, 3.0, 32.85], [-1.51, 1.23, 32.35], [-4.05, 0.2, 32.22], [-1.15, 3.69, 32.09], [-4.5, 2.16, 30.78], [-1.62, 5.34, 30.56], [-4.38, 4.46, 30.44], [-2.41, 2.7, 29.58], [-3.1, 5.34, 29.59], [-3.7, 0.38, 29.44], [-0.98, 0.59, 28.6], [-2.03, 1.86, 28.15], [-2.84, 4.91, 28.03], [-1.04, 2.78, 27.08], [-3.44, 1.58, 27.07], [-0.21, 4.84, 27.48]], "largest_force_eV_per_A": 0.076}, "notes_on_the_results": {"known_limit": "Where our DFT code holds a lanthanide's 4f shell in the core, it uses pslibrary's PAW files with an added f projector. That projector was set by agreement with VASP, so a repeat in VASP isn't wholly independent. Our DFT code often warns that a k-mesh, which is shifted off Γ, lacks the crystal's symmetry. For 107 bulk crystals with that warning, the HSE06 gaps were within 0.1 eV of VASP's. Its effect on the slabs is untested. C2/c BiVO₄'s gap here, which adds spin–orbit shifts from r²SCAN in VASP to HSE06's edges at a set of k-points, is probably wider than HSE06's own. "}, "run_times": ["structure search with the learned potential PET-MAD and D3 (171 atoms): 315 s on 16 vCPUs (Intel Xeon).", "r²SCAN+rVV10 potentials and edges of a bulk crystal in our DFT code, 2 runs (5 to 12 atoms): 5 to 7 s each on 16 vCPUs (AMD EPYC).", "HSE06 band edges of a bulk crystal in our DFT code (5 atoms): 34 s on 16 vCPUs (AMD EPYC).", "HSE06 band edges of a bulk crystal in our DFT code (12 atoms): 14 s on 16 vCPUs (AMD EPYC).", "r²SCAN+rVV10 relaxation of a slab in our DFT code, 3 runs (75 to 171 atoms): 83 to 675 s each on 16 vCPUs (AMD EPYC, Intel Xeon).", "r²SCAN+rVV10 single point of a slab in our DFT code, 3 runs (75 to 171 atoms): 25 to 154 s each on 16 vCPUs (AMD EPYC, Intel Xeon)."]}